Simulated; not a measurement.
{"material": "I-42m Cu₂HgSiTe₄(110) on Fddd Ag₂SeO₄(011)", "family": "junctions of semiconductors and insulators", "design": {"substrate": "Ag2SeO4", "film": "Cu2HgSiTe4", "fit": 1}, "method": "One abrupt interface between two stoichiometric slabs in vacuum, at 0 K, with the film strained to the substrate. Indices are on the axes of each space group's standard setting. Each crystal was relaxed beforehand in r²SCAN+rVV10 in VASP. The learned potential PET-MAD ranked its faces and endings, and with D3 chose the arrangement, and but for magnetic metals and some other magnets set the film's thinning and inner displacements and each slab's far face, which DFT holds as they are. r²SCAN+rVV10 in our DFT code (PAW, 480 eV, dipole correction) relaxed up to 6 Å on each side of the interface, and the same atoms of each slab alone, for up to three pairs of endings. The values are those of the pair with the highest work of separation less the cost of its two cuts, which is the potential's less what the bare slabs gain in DFT. Band edges are those of the unstrained bulk crystals in HSE06, plus any spin–orbit shift from r²SCAN in VASP, lined up by the atoms' potentials in each slab's middle, and followed to the interface along any field there.", "check_against_measurements": {"summary": "The valence offsets were compared with published measurements on 103 pairs, whatever face was measured, and the conduction offsets on 40, many of them derived from measured gaps. They were 0.91 and 0.93 eV off (root mean square). Half of the valence offsets were within 0.38 eV, but 19 missed by over 1 eV, and the worst by 3.9 eV. Sorted afterwards, those with a face that is said to be made neutral by a partly filled plane, or with a warning of a field, did no better than predicting no change, and those with a gap of over 6 eV were about 1.2 eV off. The work and the dipole are unchecked. About a fifth of the library was added after this comparison: most of its magnets, ordered alloys and semimetals, every crystal of over 24 atoms, and those with Pr, Nd or a noble gas.", "properties": {"valence offset": {"bar": "missed, with a mean error in a change of 0.92 eV, against a bar of 0.35 and 1.76 for predicting no change", "least_change_taken_as_resolved": "0.95 eV"}, "conduction offset": {"bar": "missed, with a mean error in a change of 0.70 eV, against a bar of 0.35 and 1.42 for predicting no change", "least_change_taken_as_resolved": "0.95 eV"}}}, "known_limit": "Our DFT code often warns that a k-mesh, which is shifted off Γ, lacks the crystal's symmetry. For 107 bulk crystals with that warning, the HSE06 gaps were within 0.1 eV of VASP's. Its effect on the slabs is untested.", "warnings": ["Spin–orbit coupling may close or invert Cu₂HgSiTe₄'s gap, which these edges don't allow for, so they may be out by a few tenths of an eV.", "Nothing tests how far the two crystals would react in time, or whether this interface could be grown. Other faces, endings or oxygen contents can give very different values."], "caution": "Some of these results are doubtful; see the notes after them.", "substrate": {"formula": "Ag2SeO4", "space_group": "Fddd", "lattice_lengths_A": [5.957, 10.39, 12.924], "face": "(011)", "cells_in_the_ending": 1, "outer_planes_before_relaxing": "Ag₂O₂, Se₂O₂ at 1.4 Å, O₂ at 1.7 Å, Ag₂O₂ at 2.9 Å", "on_the_relaxed_bare_face": "each element's outermost atom lies at a depth of 0.0 Å for O, 0.5 Å for Ag and 1.3 Å for Se", "hse06_gap_eV": 2.03, "r2scan_rvv10_gap_without_spin_orbit_coupling_eV": 0.72, "spin_orbit_coupling_included": true, "bare_ionisation_energy_eV": 7.1, "bare_electron_affinity_eV": 5.06}, "film": {"formula": "Cu2HgSiTe4", "space_group": "I-42m", "lattice_lengths_A": [6.121, 6.121, 11.793], "face": "(110)", "cells_in_the_ending": 1, "outer_planes_before_relaxing": "CuTe, HgSiTe₂ at 2.2 Å (the cut goes through a plane of Cu₂Te₂, and leaves it partly filled, with CuTe)", "on_the_relaxed_bare_face": "each element's outermost atom lies at a depth of 0.0 Å for Te, 0.8 Å for Cu, 2.1 Å for Si and 2.9 Å for Hg", "note": "The lattice lengths are the unstrained crystal's, and the bare levels the strained film's.", "hse06_gap_eV": 0.69, "r2scan_rvv10_gap_without_spin_orbit_coupling_eV": 0.3, "spin_orbit_coupling_included": true, "bare_ionisation_energy_eV": 5.19, "bare_electron_affinity_eV": 4.5}, "fit": "2 cells of Cu₂HgSiTe₄(110) on 2 of Ag₂SeO₄(011), with [1-10] along [01-1], in 98.8 Å² and 264 atoms; the film is strained by +1.0% and −4.2% in the plane and +0.9% along its normal", "values": {"valence_offset_eV": 1.4, "conduction_offset_eV": 0.06, "work_of_separation_J_per_m2": 0.71, "shortest_distance_across_A": 1.95, "interface_dipole_eV": -0.5, "alignment": "between types I and II, as the two conduction edges are nearly level"}, "standard_errors": {"valence_offset_eV": 0.2, "conduction_offset_eV": 0.2, "interface_dipole_eV": 0.2}, "definitions": {"valence_offset_eV": "The film's valence edge less the substrate's.", "conduction_offset_eV": "The film's conduction edge less the substrate's.", "work_of_separation_J_per_m2": "The energy to part the interface into two relaxed slabs, with the film still strained.", "shortest_distance_across_A": "The shortest distance between an atom of the substrate and one of the film.", "interface_dipole_eV": "How far joining raises the film's levels against the substrate's, from where a common vacuum level puts them.", "standard_errors": "Rough allowances for tied endings, a field in a slab, charge in r²SCAN's bands or a semimetal's gap on the k-mesh. They aren't statistical, and leave out the method's own error."}, "search": ["the learned potential PET-MAD, with D3's dispersion, relaxed 32 placings, and has a work of separation of 0.72 J/m² for this one", "Ag₂SeO₄ ends, before relaxing and in one cell of its face, in Ag₂O₂, Se₂O₂ at 1.4 Å, O₂ at 1.7 Å, Ag₂O₂ at 2.9 Å", "Cu₂HgSiTe₄ ends, before relaxing and in one cell of its face, in CuTe, HgSiTe₂ at 2.2 Å (the cut goes through a plane of Cu₂Te₂, and leaves it partly filled, with CuTe)"], "other_endings": [], "bonding": "shortest distance across 1.95 Å (Cu–O, the film's atom first); contacts within 1.17 times their covalent radii and 0.7 Å of both atoms' shortest: Cu–O 3.0 per nm² at 1.95–2.13 Å, Te–Ag 5.1 per nm² at 2.69–3.01 Å", "structure": {"cell_A": [[0.0, 8.291, 0.0], [-11.915, 0.0, 0.0], [0.0, 0.0, 64.0]], "symbols": "Ag Ag O O O O Se Se O O O O Ag Ag Ag Ag O O O O Se Se O O O O Ag Ag Ag Ag O O O O Se Se O O O O Ag Ag Ag Ag O O O O Se Se O O O O Ag Ag Ag Ag O O O O Se Se O O O O Ag Ag Ag Ag O O O O Se Se O O O O Ag Ag Ag Ag O O O O Se Se O O O O Ag Ag Ag Ag O O O O Se Se O O O O Ag Ag Ag Ag O O O O Se Se O O O O Ag Ag Ag Ag O O O O Se Se O O O O Ag Ag Ag Ag O O O O Se Se O O O O Ag Ag Ag Ag O O O O Se Se O O O O Ag Ag Cu Te Hg Si Te Te Te Cu Cu Te Hg Si Te Te Te Cu Cu Te Hg Si Te Te Te Cu Cu Te Hg Si Te Te Te Cu Cu Te Hg Si Te Te Te Cu Cu Te Hg Si Te Te Te Cu Cu Te Hg Si Te Te Te Cu Cu Te Hg Si Te Te Te Cu Cu Te Hg Si Te Te Te Cu Cu Te Hg Si Te Te Te Cu Cu Te Hg Si Te Te Te Cu Cu Te Hg Si Te Te Te Cu", "substrate_atoms": 168, "positions_from_the_learned_potential_A": [[-1.47, 4.5, 7.2], [-3.02, 0.35, 7.19], [-5.49, 3.71, 6.68], [-4.97, 7.86, 6.68], [-1.02, 1.06, 7.75], [-3.48, 5.21, 7.74], [-4.46, 3.87, 7.95], [-0.03, 8.02, 7.96], [-3.48, 2.54, 8.11], [-1.0, 6.69, 8.13], [-5.12, 8.18, 9.38], [-5.31, 4.03, 9.38], [-3.08, 6.81, 9.48], [-1.41, 2.66, 9.48], [-4.45, 1.82, 10.54], [-5.97, 5.96, 10.54], [-2.43, 0.47, 10.69], [-2.04, 4.62, 10.69], [-3.91, 6.1, 11.88], [-0.55, 1.95, 11.88], [-1.49, 0.58, 12.05], [-2.98, 4.73, 12.05], [-0.55, 7.51, 12.23], [-3.91, 3.36, 12.23], [-2.04, 4.85, 13.42], [-2.43, 0.71, 13.42], [-0.0, 3.54, 13.53], [-4.47, 7.69, 13.53], [-1.49, 6.81, 14.62], [-2.98, 2.66, 14.62], [-5.4, 5.5, 14.73], [-5.02, 1.35, 14.73], [-0.94, 2.84, 15.93], [-3.53, 6.99, 15.93], [-4.47, 5.62, 16.1], [-5.96, 1.47, 16.1], [-3.53, 4.25, 16.28], [-0.94, 0.11, 16.28], [-5.02, 1.6, 17.47], [-5.4, 5.74, 17.47], [-2.98, 0.29, 17.58], [-1.49, 4.43, 17.58], [-4.47, 3.55, 18.67], [-5.96, 7.7, 18.67], [-2.43, 2.24, 18.78], [-2.04, 6.39, 18.78], [-3.91, 7.88, 19.97], [-0.55, 3.73, 19.97], [-1.49, 2.36, 20.15], [-2.98, 6.51, 20.15], [-0.55, 1.0, 20.32], [-3.91, 5.14, 20.32], [-2.04, 6.63, 21.52], [-2.43, 2.49, 21.52], [-0.0, 5.32, 21.63], [-4.47, 1.18, 21.63], [-1.49, 0.3, 22.72], [-2.98, 4.44, 22.72], [-5.4, 7.28, 22.83], [-5.02, 3.13, 22.83], [-0.94, 4.62, 24.02], [-3.53, 0.48, 24.02], [-4.47, 7.4, 24.2], [-5.96, 3.26, 24.2], [-3.53, 6.03, 24.37], [-0.94, 1.89, 24.37], [-5.02, 3.38, 25.57], [-5.42, 7.5, 25.55], [-2.9, 2.26, 25.56], [-1.52, 6.37, 25.6], [-4.67, 5.31, 26.81], [-6.08, 1.15, 26.72], [-2.34, 4.31, 26.83], [-1.83, 7.84, 27.63], [-3.8, 1.41, 27.7], [-0.22, 5.33, 28.18], [-1.39, 4.17, 28.19], [-3.26, 8.28, 28.35], [-0.7, 2.65, 28.24], [-4.39, 7.09, 28.25], [-2.99, 0.24, 30.0], [-2.33, 4.29, 29.55], [-0.08, 7.41, 29.26], [-4.41, 3.35, 29.06], [-7.43, 4.5, 7.2], [-8.98, 0.35, 7.19], [-11.45, 3.71, 6.68], [-10.93, 7.86, 6.68], [-6.98, 1.06, 7.75], [-9.44, 5.21, 7.74], [-10.42, 3.87, 7.95], [-5.98, 8.02, 7.96], [-9.44, 2.54, 8.11], [-6.96, 6.69, 8.13], [-11.08, 8.18, 9.38], [-11.27, 4.03, 9.38], [-9.04, 6.81, 9.48], [-7.37, 2.66, 9.48], [-10.41, 1.82, 10.54], [-0.02, 5.96, 10.54], [-8.39, 0.47, 10.69], [-8.0, 4.62, 10.69], [-9.87, 6.1, 11.88], [-6.51, 1.95, 11.88], [-7.45, 0.58, 12.05], [-8.94, 4.73, 12.05], [-6.51, 7.51, 12.23], [-9.87, 3.36, 12.23], [-8.0, 4.85, 13.42], [-8.38, 0.71, 13.42], [-5.96, 3.54, 13.53], [-10.43, 7.69, 13.53], [-7.45, 6.81, 14.62], [-8.94, 2.66, 14.62], [-11.36, 5.5, 14.73], [-10.98, 1.35, 14.73], [-6.89, 2.84, 15.93], [-9.49, 6.99, 15.93], [-10.43, 5.62, 16.1], [0.0, 1.47, 16.1], [-9.49, 4.25, 16.28], [-6.89, 0.11, 16.28], [-10.98, 1.6, 17.47], [-11.36, 5.74, 17.47], [-8.94, 0.29, 17.58], [-7.45, 4.43, 17.58], [-10.43, 3.55, 18.67], [-11.91, 7.7, 18.67], [-8.38, 2.24, 18.78], [-8.0, 6.39, 18.78], [-9.87, 7.88, 19.97], [-6.51, 3.73, 19.97], [-7.45, 2.36, 20.15], [-8.94, 6.51, 20.15], [-6.51, 1.0, 20.32], [-9.87, 5.14, 20.32], [-8.0, 6.63, 21.52], [-8.38, 2.49, 21.52], [-5.96, 5.32, 21.63], [-10.43, 1.18, 21.63], [-7.45, 0.3, 22.72], [-8.94, 4.44, 22.72], [-11.36, 7.28, 22.83], [-10.98, 3.13, 22.83], [-6.89, 4.62, 24.02], [-9.49, 0.48, 24.02], [-10.43, 7.4, 24.2], [0.0, 3.26, 24.2], [-9.49, 6.03, 24.37], [-6.89, 1.89, 24.37], [-10.98, 3.36, 25.56], [-11.38, 7.53, 25.57], [-8.96, 1.89, 25.77], [-7.42, 6.02, 25.8], [-10.23, 5.32, 26.74], [-11.61, 1.15, 26.84], [-8.4, 3.77, 26.93], [-7.99, 7.99, 26.86], [-9.59, 1.21, 28.36], [-6.78, 5.32, 28.31], [-7.6, 3.89, 28.38], [-8.7, 8.07, 28.36], [-6.52, 2.64, 28.51], [-9.72, 6.79, 28.55], [-7.61, 8.21, 29.59], [-8.64, 3.89, 29.67], [-6.1, 6.68, 30.17], [-1.0, 1.69, 30.32], [-3.55, 1.99, 56.47], [-5.11, 0.36, 57.32], [-0.68, 0.35, 54.43], [-0.33, 4.82, 55.19], [-1.92, 2.85, 54.88], [-2.16, 6.58, 55.34], [-4.8, 0.64, 53.09], [-9.08, 2.83, 52.99], [-3.35, 2.7, 52.79], [-10.59, 0.73, 52.59], [-0.3, 4.83, 50.66], [-0.32, 0.69, 50.67], [-1.96, 7.07, 50.67], [-1.97, 2.6, 50.67], [-10.68, 0.68, 48.67], [-3.27, 2.76, 48.48], [-9.22, 2.75, 48.49], [-4.71, 0.68, 48.3], [-0.3, 0.69, 46.3], [-0.32, 4.84, 46.3], [-1.96, 2.92, 46.3], [-1.97, 6.75, 46.3], [-4.72, 0.68, 44.3], [-9.23, 2.76, 44.12], [-9.22, 6.9, 44.12], [-10.67, 0.68, 43.93], [-0.3, 4.83, 41.93], [-0.32, 0.69, 41.94], [-1.96, 7.07, 41.94], [-1.97, 2.6, 41.93], [-10.68, 0.68, 39.94], [-3.27, 2.76, 39.75], [-9.22, 2.75, 39.75], [-4.71, 0.68, 39.56], [-0.3, 0.69, 37.56], [-0.32, 4.84, 37.57], [-1.96, 2.92, 37.57], [-1.97, 6.75, 37.57], [-4.7, 0.7, 35.58], [-9.09, 2.76, 35.27], [-3.2, 2.79, 35.3], [-10.65, 0.72, 35.26], [-0.7, 4.76, 33.77], [-0.32, 0.72, 33.29], [-2.01, 7.13, 33.18], [-2.06, 2.53, 32.97], [-10.69, 0.37, 31.33], [-3.59, 7.06, 31.15], [-9.51, 6.13, 56.47], [-11.07, 4.51, 57.32], [-6.64, 4.5, 54.43], [-6.29, 0.67, 55.19], [-7.88, 6.99, 54.88], [-8.11, 2.43, 55.34], [-10.75, 4.79, 53.09], [-3.12, 6.97, 52.99], [-9.31, 6.84, 52.79], [-4.63, 4.87, 52.59], [-6.25, 0.69, 50.66], [-6.28, 4.84, 50.67], [-7.92, 2.92, 50.67], [-7.93, 6.75, 50.67], [-4.72, 4.83, 48.67], [-9.23, 6.9, 48.48], [-3.27, 6.9, 48.49], [-10.67, 4.82, 48.3], [-6.25, 4.83, 46.3], [-6.28, 0.69, 46.3], [-7.92, 7.07, 46.3], [-7.93, 2.6, 46.3], [-10.68, 4.83, 44.3], [-3.27, 6.9, 44.12], [-3.27, 2.75, 44.12], [-4.71, 4.82, 43.93], [-6.25, 0.69, 41.93], [-6.28, 4.84, 41.94], [-7.92, 2.92, 41.94], [-7.93, 6.75, 41.93], [-4.72, 4.83, 39.94], [-9.23, 6.9, 39.75], [-3.27, 6.9, 39.75], [-10.67, 4.82, 39.56], [-6.25, 4.83, 37.56], [-6.28, 0.69, 37.57], [-7.92, 7.07, 37.57], [-7.93, 2.6, 37.57], [-10.58, 4.85, 35.63], [-3.28, 6.88, 35.38], [-9.12, 6.96, 35.29], [-4.75, 4.82, 35.26], [-6.76, 0.61, 33.7], [-6.34, 4.82, 33.28], [-8.02, 2.95, 32.95], [-8.08, 6.61, 32.97], [-4.62, 4.81, 31.45], [-9.55, 2.27, 30.22]], "relaxed_positions_A": [[-1.47, 4.5, 7.2], [-3.02, 0.35, 7.19], [-5.49, 3.71, 6.68], [-4.97, 7.86, 6.68], [-1.02, 1.06, 7.75], [-3.48, 5.21, 7.74], [-4.46, 3.87, 7.95], [-0.03, 8.02, 7.96], [-3.48, 2.54, 8.11], [-1.0, 6.69, 8.13], [-5.12, 8.18, 9.38], [-5.31, 4.03, 9.38], [-3.08, 6.81, 9.48], [-1.41, 2.66, 9.48], [-4.45, 1.82, 10.54], [-5.97, 5.96, 10.54], [-2.43, 0.47, 10.69], [-2.04, 4.62, 10.69], [-3.91, 6.1, 11.88], [-0.55, 1.95, 11.88], [-1.49, 0.58, 12.05], [-2.98, 4.73, 12.05], [-0.55, 7.51, 12.23], [-3.91, 3.36, 12.23], [-2.04, 4.85, 13.42], [-2.43, 0.71, 13.42], [0.0, 3.54, 13.53], [-4.47, 7.69, 13.53], [-1.49, 6.81, 14.62], [-2.98, 2.66, 14.62], [-5.4, 5.5, 14.73], [-5.02, 1.35, 14.73], [-0.94, 2.84, 15.93], [-3.53, 6.99, 15.93], [-4.47, 5.62, 16.1], [-5.96, 1.47, 16.1], [-3.53, 4.25, 16.28], [-0.94, 0.11, 16.28], [-5.02, 1.6, 17.47], [-5.4, 5.74, 17.47], [-2.98, 0.29, 17.58], [-1.49, 4.43, 17.58], [-4.47, 3.55, 18.67], [-5.96, 7.7, 18.67], [-2.43, 2.24, 18.78], [-2.04, 6.39, 18.78], [-3.91, 7.88, 19.97], [-0.55, 3.73, 19.97], [-1.49, 2.36, 20.15], [-2.98, 6.51, 20.15], [-0.55, 1.0, 20.32], [-3.91, 5.14, 20.32], [-2.04, 6.63, 21.52], [-2.43, 2.49, 21.52], [0.0, 5.32, 21.63], [-4.47, 1.18, 21.63], [-1.49, 0.3, 22.72], [-2.98, 4.44, 22.72], [-5.4, 7.28, 22.83], [-5.02, 3.13, 22.83], [-0.94, 4.62, 24.02], [-3.53, 0.48, 24.02], [-4.47, 7.4, 24.2], [-5.96, 3.26, 24.2], [-3.53, 6.03, 24.37], [-0.94, 1.89, 24.37], [-5.02, 3.39, 25.56], [-5.42, 7.51, 25.54], [-2.89, 2.25, 25.58], [-1.53, 6.37, 25.63], [-4.67, 5.29, 26.86], [-6.07, 1.16, 26.72], [-2.36, 4.31, 26.82], [-1.84, 7.89, 27.6], [-3.8, 1.47, 27.72], [-0.27, 5.4, 28.13], [-1.41, 4.2, 28.18], [-3.26, 8.31, 28.34], [-0.67, 2.71, 28.24], [-4.4, 7.14, 28.22], [-2.97, 0.26, 29.98], [-2.33, 4.33, 29.54], [-0.08, 7.44, 29.27], [-4.45, 3.29, 29.15], [-7.43, 4.5, 7.2], [-8.98, 0.35, 7.19], [-11.45, 3.71, 6.68], [-10.93, 7.86, 6.68], [-6.98, 1.06, 7.75], [-9.44, 5.21, 7.74], [-10.42, 3.87, 7.95], [-5.98, 8.02, 7.96], [-9.44, 2.54, 8.11], [-6.96, 6.69, 8.13], [-11.08, 8.18, 9.38], [-11.27, 4.03, 9.38], [-9.04, 6.81, 9.48], [-7.37, 2.66, 9.48], [-10.41, 1.82, 10.54], [-0.02, 5.96, 10.54], [-8.39, 0.47, 10.69], [-8.0, 4.62, 10.69], [-9.87, 6.1, 11.88], [-6.51, 1.95, 11.88], [-7.45, 0.58, 12.05], [-8.94, 4.73, 12.05], [-6.51, 7.51, 12.23], [-9.87, 3.36, 12.23], [-8.0, 4.85, 13.42], [-8.38, 0.71, 13.42], [-5.96, 3.54, 13.53], [-10.43, 7.69, 13.53], [-7.45, 6.81, 14.62], [-8.94, 2.66, 14.62], [-11.36, 5.5, 14.73], [-10.98, 1.35, 14.73], [-6.89, 2.84, 15.93], [-9.49, 6.99, 15.93], [-10.43, 5.62, 16.1], [0.0, 1.47, 16.1], [-9.49, 4.25, 16.28], [-6.89, 0.11, 16.28], [-10.98, 1.6, 17.47], [-11.36, 5.74, 17.47], [-8.94, 0.29, 17.58], [-7.45, 4.43, 17.58], [-10.43, 3.55, 18.67], [-11.91, 7.7, 18.67], [-8.38, 2.24, 18.78], [-8.0, 6.39, 18.78], [-9.87, 7.88, 19.97], [-6.51, 3.73, 19.97], [-7.45, 2.36, 20.15], [-8.94, 6.51, 20.15], [-6.51, 1.0, 20.32], [-9.87, 5.14, 20.32], [-8.0, 6.63, 21.52], [-8.38, 2.49, 21.52], [-5.96, 5.32, 21.63], [-10.43, 1.18, 21.63], [-7.45, 0.3, 22.72], [-8.94, 4.44, 22.72], [-11.36, 7.28, 22.83], [-10.98, 3.13, 22.83], [-6.89, 4.62, 24.02], [-9.49, 0.48, 24.02], [-10.43, 7.4, 24.2], [0.0, 3.26, 24.2], [-9.49, 6.03, 24.37], [-6.89, 1.89, 24.37], [-10.98, 3.36, 25.56], [-11.38, 7.53, 25.56], [-8.97, 1.89, 25.75], [-7.4, 6.0, 25.81], [-10.26, 5.32, 26.74], [-11.65, 1.15, 26.84], [-8.4, 3.79, 26.88], [-7.98, 7.99, 26.8], [-9.59, 1.2, 28.28], [-6.81, 5.31, 28.3], [-7.64, 3.88, 28.35], [-8.7, 8.07, 28.3], [-6.57, 2.62, 28.49], [-9.72, 6.8, 28.5], [-7.6, 8.2, 29.53], [-8.72, 3.87, 29.61], [-6.07, 6.69, 30.14], [-0.93, 1.72, 30.3], [-3.56, 2.0, 56.46], [-5.11, 0.37, 57.31], [-0.68, 0.36, 54.42], [-0.34, 4.83, 55.18], [-1.93, 2.85, 54.87], [-2.16, 6.59, 55.33], [-4.8, 0.65, 53.08], [-9.08, 2.84, 52.98], [-3.35, 2.71, 52.78], [-10.59, 0.73, 52.58], [-0.3, 4.84, 50.65], [-0.32, 0.7, 50.66], [-1.96, 7.08, 50.66], [-1.97, 2.61, 50.65], [-10.68, 0.69, 48.66], [-3.27, 2.76, 48.47], [-9.23, 2.76, 48.47], [-4.71, 0.69, 48.28], [-0.3, 0.69, 46.28], [-0.32, 4.85, 46.29], [-1.96, 2.93, 46.29], [-1.97, 6.75, 46.29], [-4.72, 0.69, 44.29], [-9.23, 2.76, 44.11], [-9.23, 6.9, 44.11], [-10.67, 0.69, 43.92], [-0.3, 4.84, 41.92], [-0.32, 0.7, 41.92], [-1.96, 7.08, 41.93], [-1.97, 2.61, 41.92], [-10.68, 0.69, 39.93], [-3.27, 2.76, 39.74], [-9.23, 2.76, 39.74], [-4.71, 0.69, 39.55], [-0.3, 0.69, 37.55], [-0.32, 4.85, 37.56], [-1.96, 2.93, 37.56], [-1.97, 6.75, 37.56], [-4.7, 0.71, 35.56], [-9.1, 2.77, 35.26], [-3.2, 2.77, 35.3], [-10.62, 0.73, 35.28], [-0.67, 4.77, 33.71], [-0.29, 0.72, 33.31], [-2.0, 7.14, 33.19], [-2.05, 2.53, 32.98], [-10.67, 0.37, 31.34], [-3.57, 7.09, 31.17], [-9.51, 6.14, 56.46], [-11.07, 4.52, 57.31], [-6.64, 4.51, 54.42], [-6.29, 0.68, 55.18], [-7.88, 7.0, 54.87], [-8.12, 2.44, 55.33], [-10.76, 4.79, 53.08], [-3.13, 6.98, 52.98], [-9.31, 6.85, 52.78], [-4.63, 4.88, 52.58], [-6.26, 0.69, 50.65], [-6.28, 4.85, 50.66], [-7.92, 2.93, 50.66], [-7.93, 6.75, 50.65], [-4.72, 4.83, 48.66], [-9.23, 6.91, 48.47], [-3.27, 6.9, 48.47], [-10.67, 4.83, 48.28], [-6.26, 4.84, 46.28], [-6.28, 0.7, 46.29], [-7.92, 7.08, 46.29], [-7.93, 2.61, 46.29], [-10.68, 4.83, 44.29], [-3.27, 6.91, 44.11], [-3.27, 2.76, 44.11], [-4.71, 4.83, 43.92], [-6.26, 0.69, 41.92], [-6.28, 4.85, 41.92], [-7.92, 2.93, 41.93], [-7.93, 6.75, 41.92], [-4.72, 4.83, 39.93], [-9.23, 6.91, 39.74], [-3.27, 6.9, 39.74], [-10.67, 4.83, 39.55], [-6.26, 4.84, 37.55], [-6.28, 0.7, 37.56], [-7.92, 7.08, 37.56], [-7.93, 2.61, 37.56], [-10.59, 4.85, 35.59], [-3.27, 6.9, 35.37], [-9.14, 6.95, 35.29], [-4.7, 4.82, 35.28], [-6.74, 0.67, 33.66], [-6.3, 4.83, 33.32], [-8.0, 3.0, 32.96], [-8.03, 6.64, 33.01], [-4.62, 4.84, 31.45], [-9.68, 2.26, 30.13]], "largest_force_eV_per_A": 0.024}, "notes_on_the_results": {"warnings": ["Cu₂HgSiTe₄'s bare levels, and so the dipole, are those of its partly filled plane, and may be far from a real surface's. So may the line-up, where the crystals hardly bond.", "In r²SCAN's narrower gaps the two crystals' bands overlap, so charge that passes between them may make the offsets too small.", "The joined cell has rearranged, moving an atom of Ag in Ag₂SeO₄ by 2.8 Å, and another search could end elsewhere.", "The crystals have begun to react or mix, and the values include that. These atoms have lost at least half of their shortest bonds to their own crystal, and are bonded to the other: 1 Cu of Cu₂HgSiTe₄ (from Te to O)."]}, "run_times": ["structure search with the learned potential PET-MAD and D3 (264 atoms): 1,180 s on 16 vCPUs (AMD EPYC).", "r²SCAN+rVV10 potentials and edges of a bulk crystal in our DFT code, 2 runs (8 to 14 atoms): 7 to 10 s each on 16 vCPUs (AMD EPYC).", "HSE06 band edges of a bulk crystal in our DFT code, 2 runs (8 to 14 atoms): 20 to 24 s each on 16 vCPUs (AMD EPYC).", "r²SCAN+rVV10 relaxation of a slab in our DFT code, 3 runs (96 to 264 atoms): 207 to 1,914 s each on 16 vCPUs (Intel Xeon).", "r²SCAN+rVV10 single point of a slab in our DFT code (264 atoms): 789 s on 60 vCPUs (Intel Xeon).", "r²SCAN+rVV10 single point of a slab in our DFT code, 2 runs (96 to 168 atoms): 160 to 251 s each on 16 vCPUs (Intel Xeon)."]}